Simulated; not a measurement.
{"title": "Diffusion of Cu through NbB₂, as an interstitial", "series": ["Cu in conducting borides, oxides and phosphides, between the sites", "Guests in NbB₂, between the sites"], "method": "Plane-wave PAW DFT in our DFT code, in a neutral periodic cell of the ideal crystal, of fixed size, at 0 K, with no zero-point energy or spin–orbit coupling. The learned potential PET-OMat-S 1.0 proposed starting structures, and gives none of the values. r²SCAN relaxed them with quicker settings: a 2×2×2 k-mesh, a smearing of 0.2 eV, coarser grids, larger cores for a host's late metals, and plane waves that fade out around 390 eV. r²SCAN's energies are single points at those structures, on a 6×6×5 mesh (interpolated from a coarser one) with that cutoff at 450 eV and a search for lower electronic and magnetic states, and are extrapolated from a smearing of 0.1 eV to none. PBEsol, RPBE and optB86b-vdW gave single points on the coarse mesh, with spin only where r²SCAN has moments and with those structures stretched to each one's own lattice, and take r²SCAN's correction for the mesh. HSE06 did likewise at r²SCAN's lattice, for r²SCAN's lowest form and highest saddle alone, though a hybrid on so coarse a mesh is unreliable in a conductor.", "search": "The potential found 18 forms and tried 80 paths between them. r²SCAN then made 30 relaxations, screened the saddles that could matter by single points, and made 14 climbing-image elastic bands, from bent starts. No saddle's vibrations were calculated. The search lets the guest push out a host atom that stays near, but adds no other defect to the ideal crystal. This is diffusion through the perfect lattice, while in a real film grain boundaries are often much faster.", "definitions": "The migration barrier is the highest saddle of the lowest path found on which the guest can travel without end, over the defect's lowest form. The highest saddle over the guest's own element is the solution energy plus the barrier. The guest comes from face-centred cubic Cu. A relaxation volume is by how much the defect would swell the crystal at a fixed shape (which the bulk modulus also assumes), and directions are on the conventional cell's three axes.", "known_errors": "Interstitials' barriers in compounds haven't been checked against measurements. In tests, a final mesh 1.6 times as dense moved 9 barriers by 0.01 eV on average (0.4% of their size, and 0.03 eV at most), and 21 vacancies' formation energies by 0.03 eV on average (1.4% of their size, and 0.13 eV at most). Cells of twice the size moved 14 barriers by 0.09 eV on average (3.0% of their size, and 0.39 eV at most), and 12 vacancies' formation energies by 0.07 eV on average (2.3% of their size, and 0.29 eV at most). VASP in our DFT code's place moved 7 barriers by 0.01 eV on average (0.3% of their size, and 0.02 eV at most), and 4 vacancies' formation energies by 0.01 eV on average (0.3% of their size, and 0.02 eV at most). The search can miss a lower path or form. Of 53 routes that a test searched again, twice as hard and with other potentials, 4 ended with a saddle or a resting form over 0.1 eV lower, and 2 with one that much higher, by up to 23% of the barrier. ", "host": {"name": "NbB₂", "structure": "AlB₂ type", "space_group": "P6/mmm (191)", "r²SCAN lattice constants, Å": [3.102, 3.102, 3.324], "r²SCAN bulk modulus, GPa": 297, "supercell": "192 sites, at least 12.41 Å from their images", "formation energy, eV per atom": {"r²SCAN": -0.75, "PBEsol": -0.79, "RPBE": -0.71, "optB86b-vdW": -0.74}, "r²SCAN mean Bader charges, e": {"Nb": 1.42, "B": -0.71}}, "values": {"migration barrier, eV": {"r²SCAN": 2.82, "PBEsol": 2.68, "RPBE": 2.74, "optB86b-vdW": 2.68, "HSE06": 2.93}, "solution energy, eV": {"r²SCAN": 6.04, "PBEsol": 6.21, "RPBE": 6.04, "optB86b-vdW": 6.05}, "highest saddle over the guest's own element, eV": {"r²SCAN": 8.86, "PBEsol": 8.89, "RPBE": 8.79, "optB86b-vdW": 8.73}, "directions": "That barrier is for travel within the (0 0 1) plane or any equivalent.", "migration barrier in all three dimensions, eV": {"r²SCAN": 2.94, "PBEsol": 2.78, "RPBE": 2.85, "optB86b-vdW": 2.8}, "with the guest never resting on a host atom's site": {"lowest such form over the lowest of all, eV": {"r²SCAN": 2.63, "PBEsol": 2.53, "RPBE": 2.59, "optB86b-vdW": 2.53}, "migration barrier from that form, eV": {"r²SCAN": 0.19, "PBEsol": 0.16, "RPBE": 0.16, "optB86b-vdW": 0.16}}, "agreement": "r²SCAN, PBEsol, RPBE and optB86b-vdW put the migration barrier from 2.68 to 2.82 eV, a spread of 5% of r²SCAN's value."}, "rates": {"about": "Each is log₁₀ of a rate in s⁻¹, as ν exp(−E/kT) with that functional's energy. ν is 3.9 THz, the frequency in a sine-shaped well of the limiting hop's r²SCAN height, length and mass. That leaves out the entropy and the number of equivalent hops, which can add two or more decades, and an error of 0.1 eV is 0.75 decades at 400 °C.", "one interstitial's passages over the highest saddle": {"100 °C": {"r²SCAN": -25.5, "PBEsol": -23.6, "RPBE": -24.5, "optB86b-vdW": -23.7}, "400 °C": {"r²SCAN": -8.5, "PBEsol": -7.5, "RPBE": -7.9, "optB86b-vdW": -7.5}, "800 °C": {"r²SCAN": -0.7, "PBEsol": -0.0, "RPBE": -0.3, "optB86b-vdW": -0.0}}}, "the lowest form, in r²SCAN": {"form": "The guest is on a site of B, 0.06 Å from its centre. Empty or shared site: B (1.7 Å from the guest). An atom of B (2.0 Å from the guest) lies off the sites, 1.54 Å from an atom of B. An atom of B (2.0 Å from the guest) lies off the sites, 1.54 Å from an atom of B.", "guest's nearest atoms' distances, Å": {"B": [1.95, 1.95, 2.01, 2.01]}, "guest's moment, μB": 0.0, "relaxation volume, Å³": 17.7, "atoms around the guest (x y z from it, Å)": "B 1.67 1.02 0.00; B -1.67 1.02 0.00; B 0.00 -1.85 0.77; B 0.00 -1.85 -0.77; Nb 0.00 1.90 1.73; Nb 0.00 1.90 -1.73; Nb 1.64 -0.83 -1.84; Nb -1.64 -0.83 -1.84; Nb 1.64 -0.83 1.84; Nb -1.64 -0.83 1.84; B 1.43 -2.59 0.00; B -1.43 -2.59 0.00; B 3.11 0.06 0.00; B -3.11 0.06 0.00; B 1.56 2.76 0.00; B -1.56 2.76 0.00; B 0.00 0.06 -3.35; B 0.00 0.06 3.35"}, "the highest saddle, in r²SCAN": {"on a hop in which": "the guest moves 1.02 Å", "guest's nearest atoms' distances, Å": {"B": [1.89, 1.95, 2.17, 2.28], "Nb": [2.16, 2.16, 2.34]}, "guest's Bader charge, e": -0.22, "guest's Bader volume, Å³": 9.3, "guest's moment, μB": 0.0, "relaxation volume, Å³": 18.3, "atoms around the guest (x y z from it, Å)": "B 0.00 -0.34 1.85; B 0.00 -0.34 -1.92; Nb 2.03 0.74 -0.12; Nb -2.03 0.74 -0.12; B 0.00 1.45 1.61; B 0.00 1.45 -1.76; Nb 0.00 -2.34 -0.12; B -1.57 -1.21 1.60; B 1.57 -1.21 1.60; B -1.58 -1.21 -1.79; B 1.58 -1.21 -1.79; Nb 0.00 3.23 -0.09; B 1.57 2.36 1.60; B -1.57 2.36 1.60; B 1.57 2.37 -1.79; B -1.57 2.37 -1.79"}, "path": {"about": "Energies here are r²SCAN's with the quicker settings, over form A, which is the lowest with the final ones. These hops can be repeated without end, and each round advances the guest by 1.55 Å along [1 0 0] on average.", "forms": {"A": {"energy, eV": 0.0, "form": "The guest is on a site of B, 0.06 Å from its centre. Empty or shared site: B (1.7 Å from the guest). An atom of B (2.0 Å from the guest) lies off the sites, 1.54 Å from an atom of B. An atom of B (2.0 Å from the guest) lies off the sites, 1.54 Å from an atom of B."}, "B": {"energy, eV": 2.66, "form": "The guest lies off the sites, 1.17 Å from the nearest."}, "C": {"energy, eV": 2.74, "form": "The guest lies off the sites, 1.55 Å from the nearest."}}, "hops": [{"from": "B", "to": "C", "in which": "the guest moves 1.02 Å", "top, eV": 2.88}, {"from": "C", "to": "B", "in which": "the guest moves 1.02 Å", "top, eV": 2.88}]}, "notes_on_the_results": {"doubts": ["In r²SCAN this ideal crystal would gain by forming vacancies at any chemical potentials, so a real one probably differs from it, and nothing is given for an equilibrium."]}, "run_times": ["r²SCAN relaxation of the perfect supercell, in our DFT code (192 atoms): 84 s on 16 vCPUs (AMD EPYC).", "r²SCAN single points at the full cutoff, on the fine mesh with a search for lower electronic states, and on the coarse mesh, in our DFT code, 6 runs (192 to 193 atoms): 915 to 1,718 s each on 16 vCPUs (AMD EPYC, Intel Xeon).", "single points in PBEsol, RPBE, optB86b-vdW, in our DFT code, 2 runs (192 to 193 atoms): 191 to 1,825 s each on 8 vCPUs (AMD EPYC).", "relaxations of a reference crystal or molecule in each functional, in our DFT code, 8 runs (1 to 36 atoms): 4 to 37 s each on 8 vCPUs (AMD EPYC).", "a search for forms and paths with the learned potential PET-OMat-S 1.0, which only proposes structures (193 atoms): 2,439 s on 8 vCPUs (AMD EPYC).", "a stretch of the search for the lowest path, which is many r²SCAN relaxations and elastic bands, in our DFT code, 5 runs (193 atoms): 1,584 to 3,568 s each on 16 vCPUs (AMD EPYC).", "single points in HSE06, in our DFT code (193 atoms): 54 s on one H200."]}